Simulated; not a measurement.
{"reaction": "Sc(Me-amd)Cp2 + Si2H6 → ScHCp2 + CH3NC(CH3)N(CH3)SiH2SiH3", "what": "Exchange of ligands in the gas: Me-amd on Sc changes places with H on the Si of Si2H6.", "abbreviations": {"Me-amd": "N,N'-dimethylacetamidinate, C4H9N2", "Cp": "cyclopentadienyl, C5H5"}, "about": "One reaction of two uncharged molecules in the gas. The first is a precursor for atomic layer or chemical vapour deposition, a fragment of one or the product of its earlier exchanges, and the other a co-reactant, etchant, by-product or radical that it may meet. Such reactions run where doses overlap, and are only analogues of those on a surface. The reaction was listed by rule, so the same pair may react faster in another way, and its molecules may never have been made. Each is taken as a monomer, though some, such as BH3 and many of Al's, dimerise. Formulas show which atoms are joined, and no multiple bonds.", "method": {"program": "PySCF 2.15.1, in Gaussian basis sets with density fitting. Elements beyond Kr have scalar-relativistic core potentials, and lighter ones no relativity.", "search": "The learned potential OrbMol-v2 searched each molecule's shapes, conformers and spins. It sought the path from random guesses with the bonds half made, and by drawing the free molecules together, and followed each saddle down on both sides. Isomers of one complex are taken to interconvert freely.", "structures": "The lowest few forms of each molecule and the lowest path's saddles were relaxed in ωB97X-D3(BJ), in def2-TZVP with def2-SVP on C and H. So were that path's intermediates, and the reactants' complex and the deepest one where the potential binds them by over 34 kJ/mol, in one whole spin. That functional also gave the harmonic vibrations (by finite differences), the dipoles, the Mayer bond orders and the Hirshfeld charges, whose free atoms are spherical, spin-restricted Hartree–Fock ones.", "energies": "Single points on those structures in def2-TZVPD, with no counterpoise correction. ωB97M-V is the main method, and each molecule has the spin that is lowest in it. Open shells are unrestricted, and so is a singlet saddle, pair's complex or molecule with a partly filled d shell, where ωB97X-D3(BJ) finds that lower. Those states were tested for stability only in that functional, from which the others start. The d⁰ molecules of Cr, Ru and Os were tested too, unless a doubt says otherwise, but are taken as open shells only where all four functionals prefer that by 8 kJ/mol or more, since exact exchange favours it. Other singlet molecules are restricted and untested. r²SCAN has no exact exchange, and usually puts barriers too low. Spin–orbit coupling is left out, but for the levels of free O, OH and halogen atoms, which are from separate first-order PBE0 runs in our DFT code.", "thermal_terms": "Ideal gases at 1 bar, of rigid rotors with unscaled harmonic vibrations, each in one conformer. The entropy of modes under about 100 cm⁻¹ is damped by Grimme's formula. All the methods share these terms.", "rates": "Transition-state theory from the free reactants over each saddle, with Eckart's tunnelling. That is in series with their meeting, as hard spheres 5 Å across, and with the products' parting, by detailed balance with such a meeting (or for a single product, with its falling apart at kT/h). They're forward rates, in the limit of high pressure, with any complex in a steady state. An error of 10 kJ/mol changes one eightfold at 300 °C. The shared entropies' error can be tenfold too, and isn't in the spread."}, "known_errors": ["Against measurements on small molecules, ωB97M-V missed three of our five marks. Its reaction enthalpies are off by 7 kJ/mol on average (8%) in 27 cases with no transition metal, which passed, and by 20 (24%) in 14 with one, which missed. Its 16 rates of abstraction are off threefold on average, which passed. Its 12 other rates are off twentyfold, and their changes between like cases by 106%, which missed. The worst are its only two of transition metals: Ti(NMe2)4 with NH3 is ten million times too slow, for no known reason, and Fe(CO)4 with H2, which changes spin, 20,000 times too fast. Its 20 activation energies are off by 7 kJ/mol (42%), which missed. In that order CCSD(T), which lacks that Ti case, is off by 6%, 16%, elevenfold, eightfold and 21%. Four more cases have no calculated rate. Nearly all the rates are of silanes and germanes, and none is of Mo, W, Ru, Rh or Ir, nor of an exchange between centres, a silylation, an addition to an oxo or a transfer of O.", "In 47 random cases with a rate, most of them small, a separate search from other random starts gave one over ten times higher in 1 (2%), by 300,000 times, and over ten times lower in 2.", "DFT refines only the potential's lowest saddle for a stage, unless that fails. "], "molecules": {"Sc(Me-amd)Cp2": {"spin": "singlet", "reacting_bonds": ["Sc–N 2.18 Å, order 0.58; summed over that group's 2 donor atoms, 1.16"], "charges_e": ["Sc +0.42"], "dipole_D": 2.59, "symmetry_number": 1}, "Si2H6": {"spin": "singlet", "reacting_bonds": ["Si–H 1.49 Å, order 0.95"], "charges_e": ["Si +0.20"], "dipole_D": 0.0, "symmetry_number": 6}, "ScHCp2": {"spin": "singlet", "reacting_bonds": ["Sc–H 1.82 Å, order 0.96"], "charges_e": ["Sc +0.40"], "dipole_D": 1.98, "symmetry_number": 2}, "CH3NC(CH3)N(CH3)SiH2SiH3": {"spin": "singlet", "reacting_bonds": ["Si–N 1.77 Å, order 0.96; summed over that group's 2 donor atoms, 1.12"], "charges_e": ["Si +0.25"], "dipole_D": 3.74, "symmetry_number": 1}}, "reaction_enthalpy_at_298_K_kJ_mol": {"ωB97M-V": 139.8, "PW6B95-D3(BJ)": 144.0, "PBE0-D3(BJ)": 142.3, "r²SCAN-D4": 151.7, "range": "11.9 kJ/mol, 8% of their mean size", "signs": "agree"}, "of_which_zero_point_kJ_mol": 0.8, "ωB97M-V_reaction_free_energy_at_1_bar_kJ_mol": {"100 °C": 134.7, "200 °C": 132.9, "300 °C": 131.2, "400 °C": 129.3}, "paths": [{"whole_spin": "singlet", "tries": 96, "path": "The lowest found. A lower one may exist.", "stages": [{"saddle_between": "the reactants' complex and an intermediate with both the old and the new bonds, by descents in DFT", "imaginary_mode_cm-1": "78i", "enthalpy_over_the_free_reactants_at_298_K_kJ_mol": {"ωB97M-V": 44.1, "PW6B95-D3(BJ)": 31.9, "PBE0-D3(BJ)": 43.7, "r²SCAN-D4": 48.2, "range": "16.3 kJ/mol, 39% of their mean size", "signs": "agree"}, "of_which_zero_point_kJ_mol": 14.7, "entropy_at_298_K_J_mol_K": -216.8, "parting": ["Sc–N 2.18 Å, order 0.59; summed over that group's 2 donor atoms, 0.84", "Si–H 1.51 Å, order 0.72"], "forming": ["Sc–H 2.08 Å, order 0.22", "Si–N 2.41 Å, order 0.17"], "other_bonds_between_the_two": ["Sc–Si 3.08 Å, order 0.19"], "charge_on_the_first_reactants_atoms_e": 0.07, "structure_Å": "Sc 0.00 0.00 0.00; C -0.28 -2.79 1.83; H -0.04 -3.28 0.87; H -1.32 -3.08 2.09; H 0.39 -3.23 2.59; N -0.12 -1.36 1.69; C -0.35 -0.56 2.72; C -0.95 -1.08 4.01; H -0.46 -2.03 4.29; H -2.02 -1.30 3.87; H -0.83 -0.37 4.83; N -0.06 0.72 2.52; C -0.64 1.71 3.41; H -1.66 1.47 3.74; H -0.02 1.87 4.32; H -0.68 2.68 2.89; C 2.37 -0.34 -0.79; H 3.21 0.19 -0.32; C 1.62 0.14 -1.90; H 1.76 1.09 -2.40; C 0.70 -0.87 -2.25; H -0.01 -0.83 -3.08; C 0.83 -1.94 -1.33; H 0.25 -2.86 -1.34; C 1.89 -1.61 -0.44; H 2.25 -2.23 0.38; C -1.49 1.15 -1.61; H -1.07 1.45 -2.57; C -2.07 -0.11 -1.31; H -2.20 -0.94 -2.00; C -2.49 -0.09 0.05; H -2.97 -0.91 0.58; C -2.16 1.17 0.58; H -2.37 1.51 1.59; C -1.53 1.94 -0.43; H -1.16 2.96 -0.33; Si 1.98 1.67 1.67; H 3.20 2.28 1.01; H 1.57 2.74 2.60; H 1.11 1.70 0.44; Si 3.03 -0.14 2.70; H 2.18 -1.13 3.41; H 3.93 -0.87 1.77; H 3.90 0.52 3.72"}, {"saddle_between": "an intermediate with both the old and the new bonds and the products' complex, by descents on the potential, whose saddle is like this one", "imaginary_mode_cm-1": "81i", "enthalpy_over_the_free_reactants_at_298_K_kJ_mol": {"ωB97M-V": 58.5, "PW6B95-D3(BJ)": 49.6, "PBE0-D3(BJ)": 48.9, "r²SCAN-D4": 55.1, "range": "9.6 kJ/mol, 18% of their mean size", "signs": "agree"}, "of_which_zero_point_kJ_mol": 12.5, "entropy_at_298_K_J_mol_K": -215.8, "parting": ["Sc–N 2.19 Å, order 0.54", "Si–H 1.57 Å, order 0.55"], "forming": ["Sc–H 1.94 Å, order 0.36", "Si–N 1.95 Å, order 0.64"], "other_bonds_between_the_two": ["Sc–Si 3.24 Å, order 0.19"], "charge_on_the_first_reactants_atoms_e": 0.22, "structure_Å": "Sc 0.00 0.00 0.00; C -2.44 2.07 -3.45; H -3.27 2.50 -2.86; H -2.83 1.69 -4.40; H -1.74 2.89 -3.69; N -1.71 1.06 -2.68; C -2.42 0.15 -1.99; C -3.90 -0.02 -2.27; H -4.49 0.50 -1.50; H -4.17 -1.09 -2.23; H -4.18 0.37 -3.25; N -1.83 -0.58 -1.07; C -2.60 -1.58 -0.35; H -2.01 -1.96 0.50; H -3.54 -1.19 0.06; H -2.84 -2.46 -0.99; C 2.30 -0.88 0.07; H 3.13 -0.18 -0.01; C 1.65 -1.53 -1.01; H 1.90 -1.41 -2.06; C 0.62 -2.34 -0.48; H -0.07 -2.95 -1.07; C 0.62 -2.19 0.93; H -0.04 -2.69 1.64; C 1.67 -1.30 1.27; H 1.94 -0.99 2.28; C 0.67 1.65 1.69; H 1.69 1.63 2.07; C -0.43 0.92 2.22; H -0.41 0.25 3.08; C -1.57 1.24 1.44; H -2.58 0.84 1.59; C -1.18 2.14 0.43; H -1.81 2.55 -0.36; C 0.21 2.40 0.58; H 0.81 3.05 -0.05; Si 0.16 0.78 -3.14; H -0.15 1.65 -4.33; H 0.47 0.95 -1.62; H 0.03 -0.67 -3.43; Si 2.49 1.23 -3.43; H 3.46 0.47 -2.57; H 2.72 2.67 -3.08; H 2.96 1.08 -4.84"}], "lowest_complexes_found": [{"what": "an intermediate with both the old and the new bonds", "enthalpy_over_the_free_reactants_at_298_K_kJ_mol": {"ωB97M-V": 42.4, "PW6B95-D3(BJ)": 32.5, "PBE0-D3(BJ)": 37.1, "r²SCAN-D4": 45.1, "range": "12.6 kJ/mol, 32% of their mean size", "signs": "agree"}, "entropy_at_298_K_J_mol_K": -212.5, "parting": ["Sc–N 2.19 Å, order 0.53; summed over that group's 2 donor atoms, 0.57", "Si–H 1.53 Å, order 0.64"], "forming": ["Sc–H 1.98 Å, order 0.31", "Si–N 2.05 Å, order 0.50"], "other_bonds_between_the_two": ["Sc–Si 3.16 Å, order 0.21"], "charge_on_the_first_reactants_atoms_e": 0.2}]}], "rates": {"°C": [100, 200, 300, 400], "log10_rate_constant_cm3_per_molecule_and_s": {"ωB97M-V": [-28.5, -24.4, -22.7, -21.7], "PW6B95-D3(BJ)": [-29.1, -24.7, -22.1, -21.0], "PBE0-D3(BJ)": [-28.8, -24.5, -22.1, -21.1], "r²SCAN-D4": [-30.1, -25.5, -22.8, -21.6], "range": [1.6, 1.1, 0.7, 0.7]}, "ωB97M-V_log10_chance_per_collision": [-19.0, -15.0, -13.3, -12.3], "ωB97M-V_limited_at_300_°C_by": "a saddle", "ωB97M-V_tunnelling_factor_at_the_highest_saddle": [1.0, 1.0, 1.0, 1.0]}, "run_times": ["search over shapes, conformers and spins, with the learned potential OrbMol-v2 (36 atoms): 373 s on 16 vCPUs (AMD EPYC).", "ωB97X-D3(BJ) relaxations and vibrations, and single points in four functionals, in PySCF (36 atoms): 10,709 s on 16 vCPUs (AMD EPYC).", "search over shapes, conformers and spins, with the learned potential OrbMol-v2, 3 runs (8 to 22 atoms): 16 to 125 s each on 4 vCPUs (AMD EPYC, Intel Xeon).", "ωB97X-D3(BJ) relaxations and vibrations, and single points in four functionals, in PySCF (8 atoms): 60 s on 4 vCPUs (AMD EPYC).", "ωB97X-D3(BJ) relaxations and vibrations, and single points in four functionals, in PySCF, 2 runs (22 atoms): 1,483 to 1,757 s each on 8 vCPUs (AMD EPYC, Intel Xeon).", "search for a reaction's path, with the learned potential OrbMol-v2 (44 atoms): 5,885 s on 16 vCPUs (AMD EPYC).", "ωB97X-D3(BJ) saddle search and vibrations, and single points in four functionals, in PySCF, 2 runs (44 atoms): 10,549 to 24,502 s each on 32 vCPUs (AMD EPYC, Intel Xeon).", "ωB97X-D3(BJ) relaxation of a complex, its vibrations, and single points in four functionals, in PySCF (44 atoms): 24,197 s on 32 vCPUs (AMD EPYC)."]}